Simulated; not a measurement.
{"material": "Pmn2₁ Ag₃PS₄(010) on P-3m1 SrMg₂N₂(0001)", "family": "junctions of semiconductors and insulators", "design": {"substrate": "SrMg2N2", "film": "Ag3PS4", "fit": 1}, "method": "One abrupt interface between two stoichiometric slabs in vacuum, at 0 K, with the film strained to the substrate. Indices are on the axes of each space group's standard setting. Each crystal was relaxed beforehand in r²SCAN+rVV10 in VASP. The learned potential PET-MAD ranked its faces and endings, and with D3 chose the arrangement, and but for magnetic metals and some other magnets set the film's thinning and inner displacements and each slab's far face, which DFT holds as they are. r²SCAN+rVV10 in our DFT code (PAW, 480 eV, dipole correction) relaxed up to 6 Å on each side of the interface, and the same atoms of each slab alone, for up to three pairs of endings. The values are those of the pair with the highest work of separation less the cost of its two cuts, which is the potential's less what the bare slabs gain in DFT. Band edges are those of the unstrained bulk crystals in HSE06, plus any spin–orbit shift from r²SCAN in VASP, lined up by the atoms' potentials in each slab's middle, and followed to the interface along any field there.", "check_against_measurements": {"summary": "The valence offsets were compared with published measurements on 103 pairs, whatever face was measured, and the conduction offsets on 40, many of them derived from measured gaps. They were 0.91 and 0.93 eV off (root mean square). Half of the valence offsets were within 0.38 eV, but 19 missed by over 1 eV, and the worst by 3.9 eV. Sorted afterwards, those with a face that is said to be made neutral by a partly filled plane, or with a warning of a field, did no better than predicting no change, and those with a gap of over 6 eV were about 1.2 eV off. The work and the dipole are unchecked. About a fifth of the library was added after this comparison: most of its magnets, ordered alloys and semimetals, every crystal of over 24 atoms, and those with Pr, Nd or a noble gas.", "properties": {"valence offset": {"bar": "missed, with a mean error in a change of 0.92 eV, against a bar of 0.35 and 1.76 for predicting no change", "least_change_taken_as_resolved": "0.95 eV"}, "conduction offset": {"bar": "missed, with a mean error in a change of 0.70 eV, against a bar of 0.35 and 1.42 for predicting no change", "least_change_taken_as_resolved": "0.95 eV"}}}, "warnings": ["Nothing tests how far the two crystals would react in time, or whether this interface could be grown. Other faces, endings or oxygen contents can give very different values."], "caution": "Some of these results are doubtful; see the notes after them.", "substrate": {"formula": "SrMg2N2", "space_group": "P-3m1", "lattice_lengths_A": [3.603, 3.603, 6.334], "face": "(0001)", "cells_in_the_ending": 1, "outer_planes_before_relaxing": "Mg, N at 0.6 Å, Sr at 2.3 Å", "on_the_relaxed_bare_face": "each element's outermost atom lies at a depth of 0.0 Å for Mg, 0.6 Å for N and 2.3 Å for Sr", "hse06_gap_eV": 2.95, "r2scan_rvv10_gap_without_spin_orbit_coupling_eV": 2.42, "spin_orbit_coupling_included": true, "bare_ionisation_energy_eV": 3.94, "bare_electron_affinity_eV": 1.0}, "film": {"formula": "Ag3PS4", "space_group": "Pmn2_1", "lattice_lengths_A": [7.557, 6.855, 6.489], "face": "(010)", "cells_in_the_ending": 1, "outer_planes_before_relaxing": "S₂, Ag₂ at 0.3 Å, PS at 1.0 Å, Ag at 1.4 Å", "on_the_relaxed_bare_face": "each element's outermost atom lies at a depth of 0.0 Å for S, 1.0 Å for Ag and 1.1 Å for P", "note": "The lattice lengths are the unstrained crystal's, and the bare levels the strained film's.", "hse06_gap_eV": 2.3, "r2scan_rvv10_gap_without_spin_orbit_coupling_eV": 1.55, "spin_orbit_coupling_included": true, "bare_ionisation_energy_eV": 6.17, "bare_electron_affinity_eV": 3.87}, "fit": "1 cell of Ag₃PS₄(010) on 4 of SrMg₂N₂(0001), with [001] along [1-100], in 45.0 Å² and 124 atoms; the film is strained by −3.8% and −4.7% in the plane and +4.9% along its normal", "values": {"valence_offset_eV": -0.36, "conduction_offset_eV": -1.01, "work_of_separation_J_per_m2": 0.97, "shortest_distance_across_A": 2.33, "interface_dipole_eV": 1.86, "alignment": "staggered (type II), with the lower conduction edge in Ag₃PS₄ and the higher valence edge in SrMg₂N₂"}, "standard_errors": {}, "definitions": {"valence_offset_eV": "The film's valence edge less the substrate's.", "conduction_offset_eV": "The film's conduction edge less the substrate's.", "work_of_separation_J_per_m2": "The energy to part the interface into two relaxed slabs, with the film still strained.", "shortest_distance_across_A": "The shortest distance between an atom of the substrate and one of the film.", "interface_dipole_eV": "How far joining raises the film's levels against the substrate's, from where a common vacuum level puts them."}, "search": ["the learned potential PET-MAD, with D3's dispersion, relaxed 32 placings, and has a work of separation of 1.14 J/m² for this one", "SrMg₂N₂ ends, before relaxing and in one cell of its face, in Mg, N at 0.6 Å, Sr at 2.3 Å", "Ag₃PS₄ ends, before relaxing and in one cell of its face, in S₂, Ag₂ at 0.3 Å, PS at 1.0 Å, Ag at 1.4 Å"], "other_endings": [], "bonding": "shortest distance across 2.33 Å (Ag–N, the film's atom first); contacts within 1.17 times their covalent radii and 0.7 Å of both atoms' shortest: Ag–N 4.4 per nm² at 2.33 Å, S–Mg 4.4 per nm² at 2.58 Å, Ag–Mg 13.3 per nm² at 2.74–2.99 Å", "structure": {"cell_A": [[0.0, 6.24, 0.0], [-7.205, 0.0, 0.0], [0.0, 0.0, 60.48]], "symbols": "Mg N Sr N Mg Mg N Sr N Mg Mg N Sr N Mg Mg N Sr N Mg Mg N Sr N Mg Mg N Sr N Mg Mg N Sr N Mg Mg N Sr N Mg Mg N Sr N Mg Mg N Sr N Mg Mg N Sr N Mg Mg N Sr N Mg S S Ag Ag P S Ag S S Ag S P Ag Ag S S S S Ag Ag P S Ag S S Ag S P Ag Ag S S S S Ag Ag P S Ag S S Ag S P Ag Ag S S S S Ag Ag P S Ag S S Ag S P Ag Ag S S", "substrate_atoms": 60, "positions_from_the_learned_potential_A": [[-1.8, 1.04, 7.13], [-3.6, 2.08, 7.71], [-3.59, 0.01, 9.48], [-1.8, 1.04, 11.27], [-3.6, 2.08, 11.82], [-1.8, 1.04, 13.48], [-3.6, 2.08, 14.04], [-3.6, -0.0, 15.82], [-1.8, 1.04, 17.6], [-3.6, 2.08, 18.16], [-1.8, 1.05, 19.82], [-3.6, 2.08, 20.37], [-3.61, 0.0, 22.1], [-1.8, 1.02, 23.73], [-3.61, 1.94, 24.54], [-3.6, 4.16, 7.13], [-5.4, 5.2, 7.71], [-5.39, 3.13, 9.48], [-3.6, 4.16, 11.27], [-5.4, 5.2, 11.82], [-3.6, 4.16, 13.48], [-5.4, 5.2, 14.04], [-5.4, 3.12, 15.82], [-3.6, 4.16, 17.6], [-5.4, 5.2, 18.16], [-3.6, 4.15, 19.81], [-5.4, 5.2, 20.35], [-5.4, 3.14, 22.23], [-3.6, 4.14, 24.07], [-5.4, 5.34, 24.61], [-5.4, 1.04, 7.13], [-0.0, 2.08, 7.71], [-7.2, 0.01, 9.48], [-5.4, 1.04, 11.27], [-0.0, 2.08, 11.82], [-5.4, 1.04, 13.48], [-0.0, 2.08, 14.04], [0.0, 0.0, 15.82], [-5.4, 1.04, 17.6], [-0.0, 2.08, 18.16], [-5.41, 1.06, 19.83], [-0.0, 2.09, 20.36], [-7.19, 0.0, 22.11], [-5.4, 1.04, 23.67], [-7.19, 1.94, 24.54], [-0.0, 4.16, 7.13], [-1.8, 5.2, 7.71], [-1.79, 3.13, 9.48], [-7.2, 4.16, 11.27], [-1.8, 5.2, 11.82], [-0.0, 4.16, 13.48], [-1.8, 5.2, 14.04], [-1.8, 3.12, 15.82], [-0.0, 4.16, 17.6], [-1.8, 5.2, 18.16], [-7.2, 4.15, 19.81], [-1.8, 5.19, 20.35], [-1.8, 3.1, 22.2], [-0.0, 4.14, 24.07], [-1.8, 5.3, 24.47], [-3.44, 4.01, 53.35], [-0.15, 4.01, 53.35], [-3.87, 1.84, 52.31], [-6.94, 1.84, 52.31], [-1.79, 4.56, 52.26], [-1.8, 0.36, 52.14], [-5.4, 4.24, 51.72], [-5.4, 0.48, 50.96], [-1.78, 3.64, 50.38], [-1.8, 1.0, 49.69], [-5.4, 3.49, 49.29], [-5.4, 1.46, 49.14], [-3.22, 4.65, 48.55], [-0.35, 4.66, 48.52], [-3.77, 0.85, 48.09], [-7.04, 0.88, 48.08], [-3.44, 3.99, 45.98], [-0.17, 3.97, 45.98], [-3.92, 1.58, 45.6], [-6.87, 1.53, 45.59], [-1.8, 4.56, 44.88], [-1.81, 0.36, 44.78], [-5.39, 4.22, 44.47], [-5.38, 0.53, 43.82], [-1.78, 3.65, 43.05], [-1.78, 1.09, 42.41], [-5.42, 3.49, 42.09], [-5.4, 1.45, 41.99], [-3.27, 4.65, 41.29], [-0.32, 4.7, 41.26], [-3.77, 0.85, 40.89], [-7.04, 0.88, 40.89], [-3.44, 3.99, 38.79], [-0.17, 3.97, 38.78], [-3.92, 1.58, 38.41], [-6.87, 1.53, 38.39], [-1.8, 4.56, 37.69], [-1.81, 0.36, 37.59], [-5.39, 4.22, 37.27], [-5.38, 0.53, 36.63], [-1.78, 3.65, 35.86], [-1.78, 1.09, 35.21], [-5.42, 3.49, 34.89], [-5.4, 1.45, 34.79], [-3.27, 4.65, 34.09], [-0.32, 4.7, 34.07], [-3.77, 0.85, 33.7], [-7.04, 0.88, 33.69], [-3.44, 3.99, 31.6], [-0.17, 3.97, 31.59], [-3.94, 1.57, 31.23], [-6.84, 1.55, 31.2], [-1.8, 4.59, 30.49], [-1.79, 0.39, 30.5], [-5.4, 3.98, 30.05], [-5.38, 0.33, 29.56], [-1.8, 3.84, 28.56], [-1.79, 1.35, 28.19], [-5.4, 3.23, 27.7], [-5.39, 1.17, 27.73], [-3.34, 4.1, 26.39], [-0.28, 4.09, 26.4], [-3.71, 0.54, 26.7], [-7.07, 0.53, 26.7]], "relaxed_positions_A": [[-1.8, 1.04, 7.13], [-3.6, 2.08, 7.71], [-3.59, 0.01, 9.48], [-1.8, 1.04, 11.27], [-3.6, 2.08, 11.82], [-1.8, 1.04, 13.48], [-3.6, 2.08, 14.04], [-3.6, 0.0, 15.82], [-1.8, 1.04, 17.6], [-3.6, 2.08, 18.16], [-1.8, 1.04, 19.82], [-3.6, 2.08, 20.39], [-3.62, 0.0, 22.1], [-1.8, 1.02, 23.74], [-3.61, 1.93, 24.54], [-3.6, 4.16, 7.13], [-5.4, 5.2, 7.71], [-5.39, 3.13, 9.48], [-3.6, 4.16, 11.27], [-5.4, 5.2, 11.82], [-3.6, 4.16, 13.48], [-5.4, 5.2, 14.04], [-5.4, 3.12, 15.82], [-3.6, 4.16, 17.6], [-5.4, 5.2, 18.16], [-3.6, 4.15, 19.81], [-5.4, 5.19, 20.36], [-5.4, 3.12, 22.23], [-3.6, 4.14, 24.09], [-5.41, 5.33, 24.59], [-5.4, 1.04, 7.13], [-0.0, 2.08, 7.71], [-7.2, 0.01, 9.48], [-5.4, 1.04, 11.27], [0.0, 2.08, 11.82], [-5.4, 1.04, 13.48], [0.0, 2.08, 14.04], [0.0, 0.0, 15.82], [-5.4, 1.04, 17.6], [0.0, 2.08, 18.16], [-5.4, 1.05, 19.82], [-0.0, 2.08, 20.39], [-7.19, 0.01, 22.1], [-5.4, 1.03, 23.68], [-7.19, 1.93, 24.54], [-0.0, 4.16, 7.13], [-1.8, 5.2, 7.71], [-1.79, 3.13, 9.48], [-7.2, 4.16, 11.27], [-1.8, 5.2, 11.82], [0.0, 4.16, 13.48], [-1.8, 5.2, 14.04], [-1.8, 3.12, 15.82], [0.0, 4.16, 17.6], [-1.8, 5.2, 18.16], [-7.2, 4.15, 19.81], [-1.8, 5.19, 20.36], [-1.8, 3.09, 22.19], [-0.0, 4.14, 24.09], [-1.8, 5.3, 24.46], [-3.44, 3.99, 53.39], [-0.15, 3.99, 53.4], [-3.87, 1.82, 52.35], [-6.94, 1.82, 52.35], [-1.79, 4.54, 52.3], [-1.8, 0.34, 52.18], [-5.4, 4.22, 51.77], [-5.4, 0.46, 51.01], [-1.77, 3.62, 50.43], [-1.8, 0.98, 49.74], [-5.4, 3.47, 49.34], [-5.4, 1.44, 49.19], [-3.22, 4.63, 48.59], [-0.35, 4.64, 48.56], [-3.77, 0.83, 48.13], [-7.04, 0.85, 48.12], [-3.44, 3.97, 46.03], [-0.17, 3.95, 46.02], [-3.92, 1.56, 45.65], [-6.87, 1.51, 45.63], [-1.8, 4.54, 44.93], [-1.81, 0.34, 44.83], [-5.39, 4.2, 44.51], [-5.38, 0.51, 43.87], [-1.78, 3.63, 43.1], [-1.78, 1.07, 42.45], [-5.42, 3.47, 42.13], [-5.4, 1.43, 42.03], [-3.27, 4.63, 41.33], [-0.32, 4.68, 41.31], [-3.77, 0.83, 40.94], [-7.04, 0.85, 40.93], [-3.44, 3.97, 38.84], [-0.17, 3.95, 38.83], [-3.92, 1.56, 38.46], [-6.87, 1.51, 38.44], [-1.8, 4.54, 37.74], [-1.81, 0.34, 37.64], [-5.39, 4.2, 37.32], [-5.38, 0.51, 36.67], [-1.78, 3.63, 35.9], [-1.78, 1.07, 35.26], [-5.42, 3.47, 34.94], [-5.4, 1.43, 34.84], [-3.27, 4.63, 34.14], [-0.32, 4.68, 34.12], [-3.77, 0.83, 33.75], [-7.04, 0.85, 33.74], [-3.44, 3.97, 31.64], [-0.17, 3.95, 31.64], [-3.93, 1.55, 31.29], [-6.84, 1.53, 31.26], [-1.8, 4.56, 30.53], [-1.79, 0.36, 30.55], [-5.4, 4.05, 30.13], [-5.38, 0.38, 29.6], [-1.81, 3.84, 28.6], [-1.78, 1.34, 28.26], [-5.4, 3.3, 27.77], [-5.39, 1.25, 27.77], [-3.36, 4.16, 26.4], [-0.25, 4.15, 26.41], [-3.7, 0.62, 26.75], [-7.08, 0.6, 26.76]], "largest_force_eV_per_A": 0.069}, "notes_on_the_results": {"warnings": ["In the joined cell, through much of the slab of Ag₃PS₄, some distances between neighbours have changed by about 0.3 Å beyond any strain, so it may no longer have the structure that is named."]}, "run_times": ["structure search with the learned potential PET-MAD and D3 (124 atoms): 194 s on 16 vCPUs (AMD EPYC).", "r²SCAN+rVV10 potentials and edges of a bulk crystal in our DFT code, 2 runs (5 to 16 atoms): 6 to 18 s each on 16 vCPUs (AMD EPYC, Intel Xeon).", "HSE06 band edges of a bulk crystal in our DFT code, 2 runs (5 to 16 atoms): 8 to 9 s each on 16 vCPUs (AMD EPYC, Intel Xeon).", "r²SCAN+rVV10 relaxation of a slab in our DFT code, 3 runs (60 to 124 atoms): 45 to 766 s each on 16 vCPUs (AMD EPYC, Intel Xeon).", "r²SCAN+rVV10 single point of a slab in our DFT code, 3 runs (60 to 124 atoms): 18 to 202 s each on 16 vCPUs (AMD EPYC)."]}